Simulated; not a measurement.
{"formula": "Fr2ScInF6", "space_group": "Fm-3m", "property": "effective masses", "method": {"name": "r²SCAN without spin–orbit coupling or phonons, as the bare bands' conductivity masses, averaged over each edge's carriers at 300 K", "program": "The DFT code and BoltzTraP2 26.3.1", "known_error": "In our tests against HSE06 with spin–orbit coupling, r²SCAN's mean masses were 8% off for the electrons of 12 semiconductors and 13% off for the holes of nine, which were mostly too light."}, "notes": ["The distance to the next band is the least at one k-point, among the states within 0.1 eV of the edge.", "Spin–orbit coupling on its heavy atoms can change the masses markedly.", "Coordinates of k are in the reciprocal axes of the conventional cell.", "The remaining notes are on the crystal's structure and ground state.", "Nearly all the compounds of Fr from which the hull is built are copies of like elements' compounds, so a missing competing phase is likelier than usual.", "The gap of a halide in r²SCAN is typically 25 to 35% too narrow, by our tests."], "structure": {"cell": {"a": 9.396}, "sites": [["Fr", "8c", 0.25, 0.25, 0.25], ["Sc", "4a", 0, 0, 0], ["In", "4b", 0.5, 0.5, 0.5], ["F", "24e", 0.2155, 0, 0]], "relaxed_in": "r²SCAN", "starting_structure": "a guess, made by putting other elements into another crystal's structure, with its cell estimated from like compounds, by learned potentials and a fit to DFT's volumes"}, "values": {"electron_mass_mₑ": 0.84, "electron_density_of_states_mass_mₑ": 2.6, "effective_density_of_conduction_states_at_300_K_per_cm3": 1.1e+20, "conduction_bottom_at": "near k = (0.53, 0, 0)", "distance_to_the_next_conduction_band_eV": 0.39, "hole_mass_mₑ": 1.8, "hole_density_of_states_mass_mₑ": 4.0, "effective_density_of_valence_states_at_300_K_per_cm3": 2e+20, "valence_top_at": "L", "distance_to_the_next_valence_band_eV": 2.83}, "ground_state": {"method": "r²SCAN", "program": "dft", "energy_above_hull_meV_per_atom": 26, "magnetic_order": "none"}, "run_times": {"this_property": ["r²SCAN single point with band energies, 2 runs (10 atoms, 4×4×4 k-mesh): 8 s (bands at 1 k-point) and 12 s (bands at 20 k-points) on 4 vCPUs (Intel Xeon).", "r²SCAN single point with band energies, 4 runs (10 atoms, 4×4×4 k-mesh): from 9 s (bands at 120 k-points) to 28 s (bands at 320 k-points) on 16 vCPUs (Intel Xeon), summing to 69 s.", "BoltzTraP2, band interpolation and Boltzmann transport (10 atoms, 4 bands, 224 irreducible k-points): 7 s on 4 vCPUs (Intel Xeon).", "Together these used 20 vCPU-minutes."]}}